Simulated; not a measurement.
{"material": "amorphous Si₇₉Mg₁₁Ti₁₀ oxide", "family": "silicate, aluminate and oxynitride glasses", "design": {"Al": 0, "Mg": 11, "Sr": 0, "La": 0, "Y": 0, "Sc": 0, "Ta": 0, "Ti": 10, "nitrogen": 0}, "nominal_atomic_percent": {"Si": 27.34, "Mg": 3.81, "Ti": 3.46, "O": 65.4}, "method": "One small cell of this glass, which a learned potential quenched from the melt. r²SCAN in the DFT code relaxed the atoms without spin, in a cell whose volume the potential had set, and HSE06 was run on the result. A gap lies between a cell's highest filled and lowest empty levels at Γ, so tail and defect states count. The formation energy is from the elements' crystals and O₂ and N₂ molecules, with no correction. The quench is many orders of magnitude faster than any real melt's, and the glass has no hydrogen or pores, so a deposited film may be denser or lighter. This composition may crystallise or unmix when it is really melted.", "check_against_measurements": "None of these values has been checked against measurements.", "atoms_in_the_cell": {"Mg": 3, "O": 53, "Si": 22, "Ti": 3}, "shows_crystalline_order": false, "formation_energy_ev_per_atom": -2.931, "r2scan_gap_ev": 3.257, "hse06_gap_ev": 4.653, "relaxation": {"converged": true, "steps": 7, "energy_change_ev": -0.109, "largest_force_left_ev_per_angstrom": 0.036}, "structure_from_the_learned_potential": {"cubic_cell_side_angstrom": 10.633, "positions_angstrom": {"Mg": [[1.71, 6.267, 6.565], [9.604, 5.567, 7.557], [9.743, 3.404, 10.62]], "O": [[2.486, 4.914, 2.087], [10.368, 4.315, 1.511], [8.732, 0.394, 9.294], [2.661, 9.626, 4.007], [8.232, 5.04, 2.95], [7.28, 6.605, 4.84], [6.889, 2.54, 7.78], [5.084, 2.509, 5.93], [3.066, 4.249, 6.225], [3.143, 6.941, 7.592], [7.857, 2.707, 10.327], [6.167, 4.793, 9.809], [0.432, 4.684, 6.597], [1.875, 8.621, 9.22], [1.877, 2.63, 8.403], [4.392, 0.187, 1.655], [4.419, 1.841, 8.363], [9.637, 1.377, 0.814], [1.516, 0.25, 1.389], [8.667, 9.5, 4.562], [3.645, 4.07, 9.677], [9.093, 9.65, 7.133], [5.417, 5.243, 5.991], [4.401, 6.323, 0.443], [9.595, 9.809, 2.064], [0.089, 1.167, 3.246], [9.44, 1.16, 5.538], [7.193, 9.013, 8.774], [4.277, 4.011, 3.917], [5.592, 8.624, 0.981], [0.273, 6.952, 7.898], [7.614, 5.608, 7.332], [4.048, 7.613, 2.884], [9.834, 3.406, 4.094], [6.857, 0.408, 0.506], [3.053, 1.601, 10.512], [2.963, 2.279, 2.406], [9.803, 8.635, 9.517], [6.146, 6.362, 2.363], [0.11, 5.872, 3.336], [0.624, 6.635, 10.588], [8.302, 7.703, 2.694], [6.897, 9.979, 2.761], [0.459, 9.734, 5.503], [4.8, 3.888, 1.351], [9.221, 4.325, 8.991], [6.083, 7.851, 6.752], [1.587, 7.709, 2.243], [1.19, 2.161, 5.394], [5.92, 0.065, 7.091], [2.704, 9.45, 6.813], [2.034, 7.557, 4.929], [4.528, 9.023, 8.588]], "Si": [[3.605, 3.78, 2.464], [10.587, 0.446, 1.834], [9.555, 10.175, 5.704], [4.764, 4.791, 10.623], [4.515, 3.993, 5.51], [3.08, 8.433, 8.101], [9.783, 4.611, 3.018], [0.515, 7.683, 9.327], [2.613, 8.082, 3.396], [7.474, 6.427, 3.252], [1.951, 9.193, 5.433], [8.364, 9.272, 3.005], [5.923, 9.156, 7.758], [5.026, 7.25, 1.627], [8.728, 9.524, 8.693], [8.178, 1.158, 10.585], [6.584, 6.347, 6.289], [5.88, 10.148, 1.478], [5.599, 1.682, 7.259], [10.446, 2.005, 4.568], [3.265, 2.542, 9.242], [2.992, 1.019, 1.373]], "Ti": [[1.05, 6.014, 1.692], [7.448, 3.952, 8.817], [1.56, 3.335, 6.726]]}}, "structure_relaxed_by_dft": {"cubic_cell_side_angstrom": 10.633, "positions_angstrom": {"Mg": [[1.838, 6.18, 6.601], [9.628, 5.569, 7.576], [9.611, 3.456, 0.041]], "O": [[2.483, 4.9, 2.096], [10.374, 4.275, 1.56], [8.725, 0.375, 9.272], [2.642, 9.601, 4.003], [8.24, 5.054, 2.947], [7.278, 6.605, 4.842], [6.914, 2.587, 7.697], [5.022, 2.501, 5.952], [3.056, 4.325, 6.204], [3.232, 6.934, 7.618], [7.808, 2.689, 10.286], [6.155, 4.79, 9.809], [0.458, 4.612, 6.652], [1.908, 8.577, 9.245], [1.932, 2.605, 8.36], [4.366, 0.181, 1.651], [4.495, 1.859, 8.421], [9.589, 1.392, 0.801], [1.482, 0.276, 1.403], [8.63, 9.554, 4.556], [3.635, 4.084, 9.675], [9.117, 9.633, 7.114], [5.435, 5.221, 6.008], [4.392, 6.321, 0.45], [9.573, 9.829, 2.058], [0.004, 1.244, 3.218], [9.484, 1.175, 5.572], [7.212, 8.981, 8.744], [4.274, 4.017, 3.919], [5.563, 8.62, 0.969], [0.347, 6.912, 7.897], [7.622, 5.629, 7.33], [4.074, 7.61, 2.91], [9.833, 3.471, 4.18], [6.82, 0.374, 0.458], [3.039, 1.618, 10.522], [2.953, 2.279, 2.42], [9.823, 8.613, 9.484], [6.153, 6.355, 2.352], [0.099, 5.902, 3.333], [0.606, 6.614, 10.601], [8.3, 7.719, 2.709], [6.873, 9.99, 2.737], [0.448, 9.697, 5.444], [4.791, 3.879, 1.35], [9.171, 4.365, 9.02], [6.062, 7.855, 6.738], [1.618, 7.68, 2.243], [1.231, 2.162, 5.347], [5.952, 0.078, 7.093], [2.665, 9.418, 6.829], [2.071, 7.528, 4.957], [4.538, 9.056, 8.578]], "Si": [[3.606, 3.774, 2.466], [10.546, 0.478, 1.831], [9.567, 10.185, 5.691], [4.756, 4.789, 10.627], [4.51, 3.999, 5.515], [3.1, 8.417, 8.112], [9.791, 4.624, 3.044], [0.544, 7.657, 9.325], [2.624, 8.052, 3.421], [7.478, 6.437, 3.252], [1.948, 9.165, 5.434], [8.338, 9.299, 2.999], [5.928, 9.157, 7.75], [5.022, 7.243, 1.634], [8.746, 9.506, 8.674], [8.138, 1.145, 10.549], [6.577, 6.353, 6.29], [5.854, 10.141, 1.458], [5.616, 1.691, 7.265], [10.448, 2.039, 4.582], [3.289, 2.548, 9.244], [2.97, 1.03, 1.379]], "Ti": [[1.053, 6.007, 1.698], [7.414, 3.994, 8.763], [1.611, 3.307, 6.695]]}}, "run_times": ["a learned potential's quench at 7 K/ps in LAMMPS, 4 melts to a run, 4 runs (399 atoms): 4,146 to 4,290 s each on 4 vCPUs (AMD EPYC).", "a learned potential's quench of 6 small cells in LAMMPS (81 atoms): 282 s on 4 vCPUs (AMD EPYC).", "r²SCAN relaxation, 6 runs (78 to 81 atoms): 27 to 182 s each on 16 vCPUs (AMD EPYC, Intel Xeon).", "r²SCAN single point, 6 runs (78 to 81 atoms): 6 to 9 s each on 16 vCPUs (AMD EPYC, Intel Xeon).", "HSE06 single point, 6 runs (78 to 81 atoms): 14 to 37 s each on 16 vCPUs (AMD EPYC, Intel Xeon)."]}